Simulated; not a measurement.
{"formula": "CsBe2Cl5", "space_group": "C2", "property": "effective masses", "method": {"name": "r²SCAN+rVV10 without spin–orbit coupling or phonons, as the bare bands' conductivity masses, averaged over each edge's carriers at 300 K", "program": "The DFT code and BoltzTraP2 26.3.1", "known_error": "We have no test on bands as narrow as its holes', whose masses depend strongly on the functional, and whose real carriers often hop as small polarons, while in our tests the electrons' masses of 12 semiconductors were 8% off HSE06's."}, "notes": ["A carrier's mass is the harmonic mean over directions.", "The distance to the next band is the least at one k-point, among the states within 0.1 eV of the edge.", "Coordinates of k are in the reciprocal axes of the conventional cell.", "The remaining notes are on the crystal's structure and ground state.", "The gap of a halide in r²SCAN+rVV10 is typically 25 to 35% too narrow, by our tests."], "caution": "Some of these results are doubtful; see the notes after them.", "structure": {"cell": {"a": 10.476, "b": 5.195, "c": 7.261, "beta": 100.38}, "sites": [["Cs", "2a", 0, 0, 0], ["Be", "4c", 0.1657, 0.6779, 0.5855], ["Cl", "2b", 0, 0.8965, 0.5], ["Cl", "4c", 0.165, 0.4981, 0.8208], ["Cl", "4c", 0.1839, 0.4433, 0.3655]], "relaxed_in": "r²SCAN+rVV10", "starting_structure": "a guess, made by putting other elements into another crystal's structure, and relaxing or resizing it with learned potentials"}, "values": {"electron_mass_mₑ": 0.55, "electron_masses_by_direction_mₑ": {"along b": 0.5, "at 17° from the normal to the ab plane": 0.55, "at 17° from a": 0.6}, "electron_density_of_states_mass_mₑ": 0.54, "effective_density_of_conduction_states_at_300_K_per_cm3": 1e+19, "conduction_bottom_at": "Γ", "distance_to_the_next_conduction_band_eV": 0.48, "hole_mass_mₑ": 7.9, "hole_masses_by_direction_mₑ": {"along b": 4.7, "at 3° from the normal to the bc plane": 8.9, "at 3° from c": 18}, "hole_density_of_states_mass_mₑ": 15, "effective_density_of_valence_states_at_300_K_per_cm3": 1.5e+21, "valence_top_at": "near k = (0.58, 0.46, 0.29)", "distance_to_the_next_valence_band_eV": 0.0}, "ground_state": {"method": "r²SCAN+rVV10", "program": "dft", "energy_above_hull_meV_per_atom": 0, "magnetic_order": "none"}, "notes_on_the_results": {"notes": ["HSE06 puts the valence top at Γ, so the holes' masses may differ from these."]}, "run_times": {"this_property": ["r²SCAN+rVV10 single point with band energies, 5 runs (8 atoms, 50 k-points): from 6 s (bands at 85 k-points) to 11 s (bands at 320 k-points) on 16 vCPUs (Intel Xeon), summing to 48 s.", "r²SCAN+rVV10 single point with band energies (8 atoms, 50 k-points, bands at 1 k-point): 10 s on 4 vCPUs (Intel Xeon).", "BoltzTraP2, band interpolation and Boltzmann transport (8 atoms, 6 bands, 602 irreducible k-points): 8 s on 4 vCPUs (AMD EPYC).", "Together these used 14 vCPU-minutes."]}}